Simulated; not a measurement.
{"series": "The cleavage of hcp crystals on (0 0 0 1), with F between sites, 1 in 4 cells", "what_changes": "the crystal", "about": "These values are gathered from the members' own records, and the series may have further members that aren't given here. A pair of members is compared in the methods that have both. The methods disagree on it if two put it in opposite orders, each by more than any stated margin, and it's otherwise too close to tell if one is within that margin. Signs are counted likewise. A percentage is null where the mean size is within the margin. Agreement between methods doesn't show that they're right.", "quantities": [{"quantity": "the change in the relaxed work of separation, in eV for each guest", "methods_and_checks": [{"for": ["Co"], "about": "The work of separation is the energy to part the crystal at a cut, per unit area, and so is the sum of the two new faces' energies. The rigid one moves the two sides apart with no atom relaxed, and the traction is its slope with the opening. The relaxed work's change for each guest is the guest's energy on the new face less that in the crystal, which is the segregation energy in Rice and Wang's theory of embrittlement. A negative one weakens the crystal. The number of guests is fixed, as in a fast fracture, and every cell is neutral. PBEsol relaxed a member in VASP 6.6.1 (a patched build), and any other functional is a single point on its structures, strained to its own lattice but for HSE06 and r²SCAN+rVV10. Values of this sort haven't been checked against measurements."}, {"for": ["Ru"], "about": "The work of separation is the energy to part the crystal at a cut, per unit area, and so is the sum of the two new faces' energies. The rigid one moves the two sides apart with no atom relaxed, and the traction is its slope with the opening. The relaxed work's change for each guest is the guest's energy on the new face less that in the crystal, which is the segregation energy in Rice and Wang's theory of embrittlement. A negative one weakens the crystal. The number of guests is fixed, as in a fast fracture, and every cell is neutral. r²SCAN relaxed a member in VASP 6.6.1 (a patched build), and any other functional is a single point on its structures, strained to its own lattice but for HSE06 and r²SCAN+rVV10. Values of this sort haven't been checked against measurements."}], "members": [{"member": "Co", "PBEsol": -5.09, "r2SCAN": -4.78, "RPBE": -4.74, "r2SCAN+rVV10": -4.83}, {"member": "Ru", "r2SCAN": -5.88, "PBEsol": -6.22, "RPBE": -5.96, "r2SCAN+rVV10": -5.93}], "agreement": {"margin": 0.03, "all methods": {"on_each_member's_sign": {"agree": 2, "disagree": 0}, "on_each_pair's_order": {"agree": 1, "disagree": 0}}, "r2SCAN against PBEsol": {"on_each_member's_sign": {"agree": 2, "disagree": 0}, "on_each_pair's_order": {"agree": 1, "disagree": 0}, "mean_difference": 0.325, "mean_absolute_difference_as_percent_of_the_mean_size": 5.7, "mean_absolute_difference_in_changes_between_members_as_percent_of_their_mean_size": 2.7}, "RPBE against PBEsol": {"on_each_member's_sign": {"agree": 2, "disagree": 0}, "on_each_pair's_order": {"agree": 1, "disagree": 0}, "mean_difference": 0.305, "mean_absolute_difference_as_percent_of_the_mean_size": 5.4, "mean_absolute_difference_in_changes_between_members_as_percent_of_their_mean_size": 8.0}, "r2SCAN+rVV10 against PBEsol": {"on_each_member's_sign": {"agree": 2, "disagree": 0}, "on_each_pair's_order": {"agree": 1, "disagree": 0}, "mean_difference": 0.275, "mean_absolute_difference_as_percent_of_the_mean_size": 4.9, "mean_absolute_difference_in_changes_between_members_as_percent_of_their_mean_size": 2.7}}}, {"quantity": "the change in the peak of the rigid traction, in per cent", "methods_and_checks": [{"for": ["Co"], "about": "The work of separation is the energy to part the crystal at a cut, per unit area, and so is the sum of the two new faces' energies. The rigid one moves the two sides apart with no atom relaxed, and the traction is its slope with the opening. The relaxed work's change for each guest is the guest's energy on the new face less that in the crystal, which is the segregation energy in Rice and Wang's theory of embrittlement. A negative one weakens the crystal. The number of guests is fixed, as in a fast fracture, and every cell is neutral. PBEsol relaxed a member in VASP 6.6.1 (a patched build), and any other functional is a single point on its structures, strained to its own lattice but for HSE06 and r²SCAN+rVV10. Values of this sort haven't been checked against measurements."}, {"for": ["Ru"], "about": "The work of separation is the energy to part the crystal at a cut, per unit area, and so is the sum of the two new faces' energies. The rigid one moves the two sides apart with no atom relaxed, and the traction is its slope with the opening. The relaxed work's change for each guest is the guest's energy on the new face less that in the crystal, which is the segregation energy in Rice and Wang's theory of embrittlement. A negative one weakens the crystal. The number of guests is fixed, as in a fast fracture, and every cell is neutral. r²SCAN relaxed a member in VASP 6.6.1 (a patched build), and any other functional is a single point on its structures, strained to its own lattice but for HSE06 and r²SCAN+rVV10. Values of this sort haven't been checked against measurements."}], "members": [{"member": "Co", "PBEsol": -63.3, "r2SCAN": -68.7, "RPBE": -71.0, "r2SCAN+rVV10": -64.7}, {"member": "Ru", "r2SCAN": -33.4, "PBEsol": -36.0, "RPBE": -43.3, "r2SCAN+rVV10": -31.3}], "agreement": {"margin": 1.0, "all methods": {"on_each_member's_sign": {"agree": 2, "disagree": 0}, "on_each_pair's_order": {"agree": 1, "disagree": 0}}, "r2SCAN against PBEsol": {"on_each_member's_sign": {"agree": 2, "disagree": 0}, "on_each_pair's_order": {"agree": 1, "disagree": 0}, "mean_difference": -1.4, "mean_absolute_difference_as_percent_of_the_mean_size": 8.1, "mean_absolute_difference_in_changes_between_members_as_percent_of_their_mean_size": 29.3}, "RPBE against PBEsol": {"on_each_member's_sign": {"agree": 2, "disagree": 0}, "on_each_pair's_order": {"agree": 1, "disagree": 0}, "mean_difference": -7.5, "mean_absolute_difference_as_percent_of_the_mean_size": 15.1, "mean_absolute_difference_in_changes_between_members_as_percent_of_their_mean_size": 1.5}, "r2SCAN+rVV10 against PBEsol": {"on_each_member's_sign": {"agree": 2, "disagree": 0}, "on_each_pair's_order": {"agree": 1, "disagree": 0}, "mean_difference": 1.65, "mean_absolute_difference_as_percent_of_the_mean_size": 6.1, "mean_absolute_difference_in_changes_between_members_as_percent_of_their_mean_size": 22.3}}}]}